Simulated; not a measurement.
{"material": "Fm-3m La(111) on Fm-3m CeO₂(111)", "family": "metals on semiconductors and insulators", "design": {"substrate": "CeO2", "film": "La Fm-3m", "fit": 1}, "method": "One abrupt interface between two stoichiometric slabs in vacuum, at 0 K, with the film strained to the substrate. Indices are on the axes of each space group's standard setting. Each crystal was relaxed beforehand in r²SCAN+rVV10 in VASP. The learned potential PET-MAD ranked its faces and endings, and with D3 chose the arrangement, and but for magnetic metals and some other magnets set the film's thinning and inner displacements and each slab's far face, which DFT holds as they are. r²SCAN+rVV10 in our DFT code (PAW, 480 eV, dipole correction) relaxed up to 6 Å on each side of the interface, and the same atoms of each slab alone, for up to three pairs of endings. The values are those of the pair with the highest work of separation less the cost of its two cuts, which is the potential's less what the bare slabs gain in DFT. Band edges are those of the unstrained bulk crystals in HSE06, plus any spin–orbit shift from r²SCAN in VASP, lined up by the atoms' potentials in each slab's middle, and followed to the interface along any field there.", "check_against_measurements": {"summary": "The barriers were compared with published measurements on 249 pairs, whatever face was measured and with a pair's two barriers related by its measured gap, and were 0.45 eV off for electrons and 0.53 for holes (root mean square), with the largest misses on wide gaps. Their differences between two substrates under one metal beat predicting none, though for electrons only narrowly without the gaps of over 5 eV, but those between two metals on one substrate didn't: they were 0.44 eV off against 0.38, though 70% of those measured at 0.2 eV or more had the right sign. The works were compared with those of 62 pairs, mostly from liquid drops on ceramics or glass and then raised by 28% (the median by which the solid metals' calculated surface energies exceed their liquids' measured surface tensions), and were 0.76 J/m² too high on average, most of all on nitrides, SiC and diamond, and their differences were worse than predicting none (1.04 against 0.54 J/m²). The dipole is unchecked. Where two metals' barriers were calculated to differ by 0.65 eV or more, the measured difference was typically a third of that, so a ranking of metals is the calculation's, and may not hold in real contacts. The 25 electron barriers that were calculated at 0.6 eV or less, with 1.5 eV or more for holes, were 0.5 eV too low on average. About a fifth of the library was added after this comparison: most of its magnets, ordered alloys and semimetals, every crystal of over 24 atoms, and those with Pr, Nd or a noble gas. Eleven electron barriers with those metals, seven of them Cr's, were then 0.77 eV off, or 0.43 without Cr on BN, which was 2.2 eV too low. Three more were stopped unfinished.", "properties": {"electron barrier": {"bar": "missed, with an error in a change of substrate of 0.63 eV, against a bar of 0.40 and 1.31 for predicting no change", "least_change_taken_as_resolved": "0.65 eV"}, "hole barrier": {"bar": "missed, with an error in a change of substrate of 0.80 eV, against a bar of 0.40 and 1.71 for predicting no change", "least_change_taken_as_resolved": "0.8 eV"}}, "failed": {"a barrier's change between two metals on one substrate": "an error of 0.44 eV, against a bar of 0.40 and 0.38 for predicting no change", "work of separation": "an error in a change of 1.04 J/m², against a bar of 0.45 and 0.54 for predicting no change"}}, "known_limit": "Against measurements of liquid metals on crystals with a gap, this method's works of separation did worse than predicting no change. They are those of ideal, clean faces, and can be many times the measured ones, above all on diamond, SiC and nitrides.", "warnings": ["Nothing tests how far the two crystals would react in time, or whether this interface could be grown. Other faces, endings or oxygen contents can give very different values."], "caution": "Some of these results are doubtful; see the notes after them.", "substrate": {"formula": "CeO2", "space_group": "Fm-3m", "lattice_lengths_A": [5.422, 5.422, 5.422], "face": "(111)", "cells_in_the_ending": 1, "outer_planes_before_relaxing": "O, Ce at 0.8 Å, O at 1.6 Å", "on_the_relaxed_bare_face": "each element's outermost atom lies at a depth of 0.0 Å for O and 0.8 Å for Ce", "hse06_gap_eV": 3.48, "r2scan_rvv10_gap_without_spin_orbit_coupling_eV": 2.23, "spin_orbit_coupling_included": true, "bare_ionisation_energy_eV": 7.21, "bare_electron_affinity_eV": 3.73}, "film": {"formula": "La", "space_group": "Fm-3m", "lattice_lengths_A": [5.255, 5.255, 5.255], "face": "(111)", "cells_in_the_ending": 1, "outer_planes_before_relaxing": "La, La at 3.0 Å", "note": "The lattice lengths are the unstrained crystal's, and the bare levels the strained film's.", "bare_work_function_eV": 3.36}, "fit": "1 cell of La(111) on 1 of CeO₂(111), with [1-10] along [10-1], in 12.7 Å² and 22 atoms; the film is strained by +3.2% and +3.2% in the plane and −2.6% along its normal", "values": {"electron_barrier_eV": 0.7, "hole_barrier_eV": 2.78, "work_of_separation_J_per_m2": 2.63, "shortest_distance_across_A": 2.6, "interface_dipole_eV": -1.07}, "standard_errors": {"electron_barrier_eV": 0.2, "hole_barrier_eV": 0.2, "interface_dipole_eV": 0.2}, "definitions": {"electron_barrier_eV": "The substrate's conduction edge less the Fermi level.", "hole_barrier_eV": "The Fermi level less the substrate's valence edge.", "work_of_separation_J_per_m2": "The energy to part the interface into two relaxed slabs, with the film still strained.", "shortest_distance_across_A": "The shortest distance between an atom of the substrate and one of the film.", "interface_dipole_eV": "How far joining raises the film's levels against the substrate's, from where a common vacuum level puts them.", "standard_errors": "Rough allowances for tied endings, a field in a slab, charge in r²SCAN's bands or a semimetal's gap on the k-mesh. They aren't statistical, and leave out the method's own error."}, "search": ["the learned potential PET-MAD, with D3's dispersion, relaxed 32 placings, and has a work of separation of 2.99 J/m² for this one", "CeO₂ ends, before relaxing and in one cell of its face, in O, Ce at 0.8 Å, O at 1.6 Å"], "other_endings": [], "bonding": "shortest distance across 2.60 Å (La–O, the film's atom first); contacts within 1.17 times their covalent radii and 0.7 Å of both atoms' shortest: La–O 23.6 per nm² at 2.60–2.66 Å", "structure": {"cell_A": [[3.834, 0.0, 0.0], [-1.917, 3.32, 0.0], [0.0, 0.0, 40.96]], "symbols": "O Ce O O Ce O O Ce O O Ce O O Ce O O Ce O La La La La", "substrate_atoms": 18, "positions_from_the_learned_potential_A": [[0.0, 0.0, 6.59], [1.92, 1.11, 7.34], [0.0, 2.21, 8.14], [1.92, 1.11, 9.66], [-0.0, 2.22, 10.46], [1.92, 3.32, 11.23], [0.0, 2.21, 12.79], [0.0, 0.0, 13.58], [1.92, 1.11, 14.36], [0.0, 0.0, 15.92], [1.92, 1.11, 16.71], [0.0, 2.21, 17.49], [1.92, 1.11, 19.11], [-0.0, 2.21, 19.78], [1.92, 3.32, 20.74], [-0.0, 2.21, 22.46], [1.91, 3.32, 22.93], [1.92, 1.1, 24.49], [1.82, 2.33, 34.37], [1.83, 0.11, 31.68], [1.88, 2.17, 28.86], [-0.01, 2.2, 25.74]], "relaxed_positions_A": [[0.0, 0.0, 6.59], [1.92, 1.11, 7.34], [0.0, 2.21, 8.14], [1.92, 1.11, 9.66], [-0.0, 2.22, 10.46], [1.92, 3.32, 11.23], [0.0, 2.21, 12.79], [0.0, 0.0, 13.58], [1.92, 1.11, 14.36], [0.0, 0.0, 15.92], [1.92, 1.11, 16.71], [0.0, 2.21, 17.49], [1.92, 1.11, 19.1], [-0.0, 2.21, 19.81], [1.92, 3.32, 20.73], [-0.0, 2.21, 22.39], [1.92, 3.32, 22.94], [1.92, 1.1, 24.36], [1.84, 2.34, 34.54], [1.84, 0.13, 31.84], [1.89, 2.18, 28.87], [-0.0, 2.16, 25.77]], "largest_force_eV_per_A": 0.028}, "notes_on_the_results": {"warnings": ["The Fermi level has reached r²SCAN's own conduction band, whose carriers hold it back, so the barriers are less sure. The edges are read just behind the relaxed atoms.", "The joined cell has rearranged, moving an atom of La in La by 2.2 Å, and another search could end elsewhere.", "Alone, the slab of La has rearranged, moving an atom of La by 2.2 Å, much as in the joined cell. Its bare levels are that slab's, and the work is measured against it."]}, "run_times": ["structure search with the learned potential PET-MAD and D3 (22 atoms): 82 s on 16 vCPUs (AMD EPYC).", "r²SCAN+rVV10 potentials and edges of a bulk crystal in our DFT code (3 atoms): 14 s on 16 vCPUs (AMD EPYC).", "HSE06 band edges of a bulk crystal in our DFT code (3 atoms): 74 s on 16 vCPUs (AMD EPYC).", "r²SCAN+rVV10 relaxation of a slab in our DFT code, 3 runs (4 to 22 atoms): 26 to 571 s each on 16 vCPUs (AMD EPYC).", "r²SCAN+rVV10 single point of a slab in our DFT code, 3 runs (4 to 22 atoms): 15 to 833 s each on 16 vCPUs (AMD EPYC)."]}